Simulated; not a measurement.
{"series": "Adsorption of SnCl4 on monoclinic HfO₂(-111)", "what_changes": "how the surface is ended", "about": "These values are gathered from the members' own records, and the series may have further members that aren't given here. A pair of members is compared in the methods that have both. The methods disagree on it if two put it in opposite orders, each by more than any stated margin, and it's otherwise too close to tell if one is within that margin. Signs are counted likewise. A percentage is null where the mean size is within the margin. Agreement between methods doesn't show that they're right.", "quantities": [{"quantity": "adsorption energy, in eV", "methods_and_checks": ["Plane-wave PAW DFT, with one adsorbate in a periodic slab's cell. A learned potential proposed the poses, r²SCAN+rVV10 relaxed the best, and the other functionals took its lowest structure, which they relaxed again on metals and left as it was elsewhere, so another form may be lower in them. Each value is for the lowest structure found in which the adsorbate stays whole, counted from the clean slab and the free adsorbate, and is negative for binding. A member that reacted in every start, or in effect in its lowest structure, is missing. Reactions weren't searched for and no barrier was calculated, so a member with no remark on a lower product may be only metastable too. Members can also differ in their cell, as each one's coverage shows, and unlike surfaces in their slab's thickness and in how fully they're ended."], "members": [{"member": "bare monoclinic HfO₂(-111)", "note": "0.8 per nm²; Sn bonded to the surface's O at 1.95 Å; its class is unchecked against measurements", "r²SCAN+rVV10": -2.85, "rev-vdW-DF2": -2.33, "RPBE-D3": -1.99, "HSE06-D3": -2.97, "ωB97M-V": -2.92}, {"member": "fluorinated monoclinic HfO₂(-111), with 18.3 F per nm²", "note": "0.8 per nm²; no bond to the surface; counted from a metastable form of the clean slab; its class is unchecked against measurements", "r²SCAN+rVV10": -0.56, "rev-vdW-DF2": -0.4, "RPBE-D3": -0.42, "HSE06-D3": -0.69, "ωB97M-V": -0.6}, {"member": "hydroxylated monoclinic HfO₂(-111), with 2.3 terminal OH and 2.3 bridging OH per nm²", "note": "0.8 per nm²; Cl bonded to the surface's Hf at 2.64 Å, with 1 O–H bond of the slab opened; its class is unchecked against measurements", "r²SCAN+rVV10": -2.17, "rev-vdW-DF2": -1.72, "RPBE-D3": -1.51, "HSE06-D3": -2.28, "ωB97M-V": -2.18}], "agreement": {"margin": 0.05, "all methods": {"on_each_member's_sign": {"agree": 3, "disagree": 0}, "on_each_pair's_order": {"agree": 3, "disagree": 0}}, "rev-vdW-DF2 against r²SCAN+rVV10": {"on_each_member's_sign": {"agree": 3, "disagree": 0}, "on_each_pair's_order": {"agree": 3, "disagree": 0}, "mean_difference": 0.377, "mean_absolute_difference_as_percent_of_the_mean_size": 20.3, "mean_absolute_difference_in_changes_between_members_as_percent_of_their_mean_size": 15.7}, "RPBE-D3 against r²SCAN+rVV10": {"on_each_member's_sign": {"agree": 3, "disagree": 0}, "on_each_pair's_order": {"agree": 3, "disagree": 0}, "mean_difference": 0.553, "mean_absolute_difference_as_percent_of_the_mean_size": 29.7, "mean_absolute_difference_in_changes_between_members_as_percent_of_their_mean_size": 31.4}, "HSE06-D3 against r²SCAN+rVV10": {"on_each_member's_sign": {"agree": 3, "disagree": 0}, "on_each_pair's_order": {"agree": 3, "disagree": 0}, "mean_difference": -0.12, "mean_absolute_difference_as_percent_of_the_mean_size": 6.5, "mean_absolute_difference_in_changes_between_members_as_percent_of_their_mean_size": 0.9}, "ωB97M-V against r²SCAN+rVV10": {"on_each_member's_sign": {"agree": 3, "disagree": 0}, "on_each_pair's_order": {"agree": 3, "disagree": 0}, "mean_difference": -0.04, "mean_absolute_difference_as_percent_of_the_mean_size": 2.2, "mean_absolute_difference_in_changes_between_members_as_percent_of_their_mean_size": 2.6}}}]}